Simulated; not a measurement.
{"series": "The ideal strength of B2 CoAl in tension along [1 0 0], by pressure", "what_changes": "the hydrostatic pressure", "about": "These values are gathered from the members' own records, and the series may have further members that aren't given here. A pair of members is compared in the methods that have both. The methods disagree on it if two put it in opposite orders, each by more than any stated margin, and it's otherwise too close to tell if one is within that margin. Signs are counted likewise. A percentage is null where the mean size is within the margin. Agreement between methods doesn't show that they're right.", "quantities": [{"quantity": "the peak stress, in GPa", "methods_and_checks": [{"for": ["-2 GPa", "4 GPa", "8 GPa"], "about": "The ideal strength is the first peak of the true stress against the engineering strain, along a path that keeps the cell's periodicity and the symmetry that the load leaves. It is an upper bound for a crystal with no defects, and real ones usually fail far below it. Each functional followed its own path in VASP 6.6.1 (a patched build). Values of this sort haven't been checked against measurements."}, {"for": ["0 GPa"], "about": "The ideal strength is the first peak of the true stress against the engineering strain, along a path that keeps the cell's periodicity and the symmetry that the load leaves. It is an upper bound for a crystal with no defects, and real ones usually fail far below it. Each functional followed its own path in VASP 6.6.1 (a patched build). On the cases calculated so far, the main method missed its check against published measurements, most of them taken from abstracts or at second hand: the limit in tension should be at least the strength of the best whiskers, nanowires and sheets, and was 2.4 times that at the median of 31 axes. But it was over 10% below in 5, mostly fcc metals along [1 1 0], whose measurements are themselves doubtful. Over all, the order was right in 84% of the pairs whose measurements differ by over 30%."}], "members": [{"member": "-2 GPa", "note": "In r²SCAN the path becomes unstable at about 25.8% strain and 23.3 GPa, which is 50% of its highest stress, by a soft phonon at q = (0.5, 0, 0.5). Beyond that the crystal would leave this path. It may fail there, or turn into a less symmetric form that carries more, which wasn't followed. At the highest stress, r²SCAN has a state with moments of up to 1.89 μB that is 283.6 meV an atom lower. On the same structure its stress is about 32.9 GPa, against 46.3 without spin. That order isn't included.", "r2SCAN": 46.3, "PBEsol": 44.0, "RPBE": 37.7}, {"member": "0 GPa", "note": "In r²SCAN the path becomes unstable at about 26.2% strain and 24.2 GPa, which is 50% of its highest stress, by a soft phonon at q = (0.5, 0, 0.5). Beyond that the crystal would leave this path. It may fail there, or turn into a less symmetric form that carries more, which wasn't followed. At the highest stress, r²SCAN has a state with moments of up to 1.87 μB that is 275.9 meV an atom lower. On the same structure its stress is about 35.4 GPa, against 48.5 without spin. That order isn't included.", "r2SCAN": 48.5, "PBEsol": 46.2, "RPBE": 39.8}, {"member": "4 GPa", "note": "In r²SCAN the path becomes unstable at about 27.1% strain and 26.2 GPa, which is 50% of its highest stress, by a soft phonon at q = (0.5, 0, 0.5). Beyond that the crystal would leave this path. It may fail there, or turn into a less symmetric form that carries more, which wasn't followed. In r²SCAN there is no peak. The stress hadn't clearly fallen at a strain of 70.0%, where the path was ended. Its highest was 52.7 GPa. At the highest stress, r²SCAN has a state with moments of up to 1.87 μB that is 280.1 meV an atom lower. On the same structure its stress is about 39.2 GPa, against 52.7 without spin. That order isn't included.", "PBEsol": 50.3, "RPBE": 44.0}, {"member": "8 GPa", "note": "In r²SCAN the path becomes unstable at about 27.8% strain and 28.1 GPa, which is 49% of its highest stress, by a soft phonon at q = (0.5, 0, 0.5). Beyond that the crystal would leave this path. It may fail there, or turn into a less symmetric form that carries more, which wasn't followed. In r²SCAN there is no peak. The stress hadn't clearly fallen at a strain of 70.0%, where the path was ended. Its highest was 56.9 GPa. In PBEsol there is no peak. The stress hadn't clearly fallen at a strain of 70.0%, where the path was ended. Its highest was 54.4 GPa. At the highest stress, r²SCAN has a state with moments of up to 1.84 μB that is 267.5 meV an atom lower. On the same structure its stress is about 43.5 GPa, against 56.9 without spin. That order isn't included.", "RPBE": 48.1}], "agreement": {"margin": 0.2, "all methods": {"on_each_member's_sign": {"agree": 3, "disagree": 0}, "on_each_pair's_order": {"agree": 3, "disagree": 0}}, "PBEsol against RPBE": {"on_each_member's_sign": {"agree": 3, "disagree": 0}, "on_each_pair's_order": {"agree": 3, "disagree": 0}, "mean_difference": 6.33, "mean_absolute_difference_as_percent_of_the_mean_size": 15.6, "mean_absolute_difference_in_changes_between_members_as_percent_of_their_mean_size": 1.6}, "r2SCAN against RPBE": {"on_each_member's_sign": {"agree": 2, "disagree": 0}, "on_each_pair's_order": {"agree": 1, "disagree": 0}, "mean_difference": 8.65, "mean_absolute_difference_as_percent_of_the_mean_size": 22.3, "mean_absolute_difference_in_changes_between_members_as_percent_of_their_mean_size": 4.8}}}, {"quantity": "the strain at the peak, in per cent", "methods_and_checks": [{"for": ["-2 GPa", "4 GPa", "8 GPa"], "about": "The ideal strength is the first peak of the true stress against the engineering strain, along a path that keeps the cell's periodicity and the symmetry that the load leaves. It is an upper bound for a crystal with no defects, and real ones usually fail far below it. Each functional followed its own path in VASP 6.6.1 (a patched build). Values of this sort haven't been checked against measurements."}, {"for": ["0 GPa"], "about": "The ideal strength is the first peak of the true stress against the engineering strain, along a path that keeps the cell's periodicity and the symmetry that the load leaves. It is an upper bound for a crystal with no defects, and real ones usually fail far below it. Each functional followed its own path in VASP 6.6.1 (a patched build). On the cases calculated so far, the main method missed its check against published measurements, most of them taken from abstracts or at second hand: the limit in tension should be at least the strength of the best whiskers, nanowires and sheets, and was 2.4 times that at the median of 31 axes. But it was over 10% below in 5, mostly fcc metals along [1 1 0], whose measurements are themselves doubtful. Over all, the order was right in 84% of the pairs whose measurements differ by over 30%."}], "members": [{"member": "-2 GPa", "note": "In r²SCAN the path becomes unstable at about 25.8% strain and 23.3 GPa, which is 50% of its highest stress, by a soft phonon at q = (0.5, 0, 0.5). Beyond that the crystal would leave this path. It may fail there, or turn into a less symmetric form that carries more, which wasn't followed. At the highest stress, r²SCAN has a state with moments of up to 1.89 μB that is 283.6 meV an atom lower. On the same structure its stress is about 32.9 GPa, against 46.3 without spin. That order isn't included.", "r2SCAN": 62.5, "PBEsol": 60.0, "RPBE": 60.0}, {"member": "0 GPa", "note": "In r²SCAN the path becomes unstable at about 26.2% strain and 24.2 GPa, which is 50% of its highest stress, by a soft phonon at q = (0.5, 0, 0.5). Beyond that the crystal would leave this path. It may fail there, or turn into a less symmetric form that carries more, which wasn't followed. At the highest stress, r²SCAN has a state with moments of up to 1.87 μB that is 275.9 meV an atom lower. On the same structure its stress is about 35.4 GPa, against 48.5 without spin. That order isn't included.", "r2SCAN": 62.5, "PBEsol": 60.0, "RPBE": 60.0}, {"member": "4 GPa", "note": "In r²SCAN the path becomes unstable at about 27.1% strain and 26.2 GPa, which is 50% of its highest stress, by a soft phonon at q = (0.5, 0, 0.5). Beyond that the crystal would leave this path. It may fail there, or turn into a less symmetric form that carries more, which wasn't followed. In r²SCAN there is no peak. The stress hadn't clearly fallen at a strain of 70.0%, where the path was ended. Its highest was 52.7 GPa. At the highest stress, r²SCAN has a state with moments of up to 1.87 μB that is 280.1 meV an atom lower. On the same structure its stress is about 39.2 GPa, against 52.7 without spin. That order isn't included.", "PBEsol": 62.5, "RPBE": 62.5}, {"member": "8 GPa", "note": "In r²SCAN the path becomes unstable at about 27.8% strain and 28.1 GPa, which is 49% of its highest stress, by a soft phonon at q = (0.5, 0, 0.5). Beyond that the crystal would leave this path. It may fail there, or turn into a less symmetric form that carries more, which wasn't followed. In r²SCAN there is no peak. The stress hadn't clearly fallen at a strain of 70.0%, where the path was ended. Its highest was 56.9 GPa. In PBEsol there is no peak. The stress hadn't clearly fallen at a strain of 70.0%, where the path was ended. Its highest was 54.4 GPa. At the highest stress, r²SCAN has a state with moments of up to 1.84 μB that is 267.5 meV an atom lower. On the same structure its stress is about 43.5 GPa, against 56.9 without spin. That order isn't included.", "RPBE": 62.5}], "agreement": {"margin": 2.0, "all methods": {"on_each_member's_sign": {"agree": 3, "disagree": 0}, "on_each_pair's_order": {"agree": 2, "disagree": 0, "too_close_to_tell": 1}}, "PBEsol against RPBE": {"on_each_member's_sign": {"agree": 3, "disagree": 0}, "on_each_pair's_order": {"agree": 2, "disagree": 0, "too_close_to_tell": 1}, "mean_difference": 0.0, "mean_absolute_difference_as_percent_of_the_mean_size": 0.0, "mean_absolute_difference_in_changes_between_members_as_percent_of_their_mean_size": null}, "r2SCAN against RPBE": {"on_each_member's_sign": {"agree": 2, "disagree": 0}, "on_each_pair's_order": {"agree": 0, "disagree": 0, "too_close_to_tell": 1}, "mean_difference": 2.5, "mean_absolute_difference_as_percent_of_the_mean_size": 4.2, "mean_absolute_difference_in_changes_between_members_as_percent_of_their_mean_size": null}}}]}